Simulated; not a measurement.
{"series": "Pairs of Be on a site of Ga with a defect on a site of Ga in β-Ga2O3, at the charge +1", "what_changes": "the partner", "about": "These values are gathered from the members' own records, and the series may have further members that aren't given here. A pair of members is compared in the methods that have both. The methods disagree on it if two put it in opposite orders, each by more than any stated margin, and it's otherwise too close to tell if one is within that margin. Signs are counted likewise. A percentage is null where the mean size is within the margin. Agreement between methods doesn't show that they're right.", "quantities": [{"quantity": "the relaxation volume with the Fermi level tied to the conduction band's edge, in Å³", "methods_and_checks": ["Plane-wave PAW DFT, from supercells' stresses, with each method on its own lattice. Against measurements, and as a share of their mean size, HSE06 missed the volumes of 12 dopants in Si, Ge, GaAs and diamond by 20% on average, the pressure shifts of 16 levels in Si, Ge, GaAs and InP by 19%, and the traceless dipoles of 6 defects in Si and diamond by 26%, with every clear sign right. Most of those levels' shifts are largely the band's own. No other host was checked, and so no oxide or nitride."], "members": [{"member": "Fe on a site of Ga", "HSE06": -1.2, "DD-r²SCAN": -1.0, "r²SCAN": -1.7}, {"member": "Ge on a site of Ga", "HSE06": -0.3, "DD-r²SCAN": -0.1, "r²SCAN": -1.0}, {"member": "Hf on a site of Ga", "HSE06": 8.8, "DD-r²SCAN": 9.1, "r²SCAN": 7.9}, {"member": "Si on a site of Ga", "HSE06": -3.3, "DD-r²SCAN": -3.1, "r²SCAN": -4.5}, {"member": "Sn on a site of Ga", "HSE06": 7.1, "DD-r²SCAN": 7.2, "r²SCAN": 6.4}, {"member": "Ti on a site of Ga", "HSE06": 1.8, "DD-r²SCAN": 2.3, "r²SCAN": 1.3}, {"member": "Zr on a site of Ga", "HSE06": 9.2, "DD-r²SCAN": 9.6, "r²SCAN": 8.6}], "agreement": {"margin": 0.7, "all methods": {"on_each_member's_sign": {"agree": 6, "disagree": 0, "too_close_to_tell": 1}, "on_each_pair's_order": {"agree": 19, "disagree": 0, "too_close_to_tell": 2}}, "DD-r²SCAN against HSE06": {"on_each_member's_sign": {"agree": 6, "disagree": 0, "too_close_to_tell": 1}, "on_each_pair's_order": {"agree": 20, "disagree": 0, "too_close_to_tell": 1}, "mean_difference": 0.271, "mean_absolute_difference_as_percent_of_the_mean_size": 6.0, "mean_absolute_difference_in_changes_between_members_as_percent_of_their_mean_size": 2.6}, "r²SCAN against HSE06": {"on_each_member's_sign": {"agree": 6, "disagree": 0, "too_close_to_tell": 1}, "on_each_pair's_order": {"agree": 19, "disagree": 0, "too_close_to_tell": 2}, "mean_difference": -0.729, "mean_absolute_difference_as_percent_of_the_mean_size": 16.1, "mean_absolute_difference_in_changes_between_members_as_percent_of_their_mean_size": 4.6}}}]}